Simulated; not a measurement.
{"material": "Fm-3m HfO₂(110) on Pnma YF₃(010)", "family": "junctions of semiconductors and insulators", "design": {"substrate": "YF3", "film": "HfO2 Fm-3m", "fit": 1}, "method": "One abrupt interface between two stoichiometric slabs in vacuum, at 0 K, with the film strained to the substrate. Indices are on the axes of each space group's standard setting. Each crystal was relaxed beforehand in r²SCAN+rVV10 in VASP. The learned potential PET-MAD ranked its faces and endings, and with D3 chose the arrangement, and but for magnetic metals and some other magnets set the film's thinning and inner displacements and each slab's far face, which DFT holds as they are. r²SCAN+rVV10 in our DFT code (PAW, 480 eV, dipole correction) relaxed up to 6 Å on each side of the interface, and the same atoms of each slab alone, for up to three pairs of endings. The values are those of the pair with the highest work of separation less the cost of its two cuts, which is the potential's less what the bare slabs gain in DFT. Band edges are those of the unstrained bulk crystals in HSE06, plus any spin–orbit shift from r²SCAN in VASP, lined up by the atoms' potentials in each slab's middle, and followed to the interface along any field there.", "check_against_measurements": {"summary": "The valence offsets were compared with published measurements on 103 pairs, whatever face was measured, and the conduction offsets on 40, many of them derived from measured gaps. They were 0.91 and 0.93 eV off (root mean square). Half of the valence offsets were within 0.38 eV, but 19 missed by over 1 eV, and the worst by 3.9 eV. Sorted afterwards, those with a face that is said to be made neutral by a partly filled plane, or with a warning of a field, did no better than predicting no change, and those with a gap of over 6 eV were about 1.2 eV off. The work and the dipole are unchecked. About a fifth of the library was added after this comparison: most of its magnets, ordered alloys and semimetals, every crystal of over 24 atoms, and those with Pr, Nd or a noble gas.", "properties": {"valence offset": {"bar": "missed, with a mean error in a change of 0.92 eV, against a bar of 0.35 and 1.76 for predicting no change", "least_change_taken_as_resolved": "0.95 eV"}, "conduction offset": {"bar": "missed, with a mean error in a change of 0.70 eV, against a bar of 0.35 and 1.42 for predicting no change", "least_change_taken_as_resolved": "0.95 eV"}}}, "known_limit": "Our DFT code often warns that a k-mesh, which is shifted off Γ, lacks the crystal's symmetry. For 107 bulk crystals with that warning, the HSE06 gaps were within 0.1 eV of VASP's. Its effect on the slabs is untested.", "warnings": ["Nothing tests how far the two crystals would react in time, or whether this interface could be grown. Other faces, endings or oxygen contents can give very different values."], "caution": "Some of these results are doubtful; see the notes after them.", "substrate": {"formula": "YF3", "space_group": "Pnma", "lattice_lengths_A": [6.37, 6.835, 4.34], "face": "(010)", "cells_in_the_ending": 1, "outer_planes_before_relaxing": "F₂, Y₂F₂ at 1.3 Å, F₂ at 2.6 Å", "on_the_relaxed_bare_face": "each element's outermost atom lies at a depth of 0.0 Å for F and 1.3 Å for Y", "hse06_gap_eV": 10.31, "r2scan_rvv10_gap_without_spin_orbit_coupling_eV": 8.72, "spin_orbit_coupling_included": true, "bare_ionisation_energy_eV": 10.79, "bare_electron_affinity_eV": 0.48}, "film": {"formula": "HfO2", "space_group": "Fm-3m", "lattice_lengths_A": [5.038, 5.038, 5.038], "face": "(110)", "cells_in_the_ending": 1, "outer_planes_before_relaxing": "HfO₂, HfO₂ at 1.8 Å", "on_the_relaxed_bare_face": "each element's outermost atom lies at a depth of 0.0 Å for O and 0.3 Å for Hf", "note": "The lattice lengths are the unstrained crystal's, and the bare levels the strained film's.", "hse06_gap_eV": 5.43, "r2scan_rvv10_gap_without_spin_orbit_coupling_eV": 4.29, "spin_orbit_coupling_included": true, "bare_ionisation_energy_eV": 6.79, "bare_electron_affinity_eV": 1.35}, "fit": "3 cells of HfO₂(110) on 2 of YF₃(010), with [1-1-2] along [100], in 55.3 Å² and 195 atoms; the film is strained by +3.2% and −0.5% in the plane and −0.8% along its normal", "values": {"valence_offset_eV": 3.34, "conduction_offset_eV": -1.55, "work_of_separation_J_per_m2": 1.33, "shortest_distance_across_A": 2.04, "interface_dipole_eV": -0.67, "alignment": "straddling (type I), with the lower conduction edge in HfO₂ and the higher valence edge in HfO₂"}, "standard_errors": {}, "definitions": {"valence_offset_eV": "The film's valence edge less the substrate's.", "conduction_offset_eV": "The film's conduction edge less the substrate's.", "work_of_separation_J_per_m2": "The energy to part the interface into two relaxed slabs, with the film still strained.", "shortest_distance_across_A": "The shortest distance between an atom of the substrate and one of the film.", "interface_dipole_eV": "How far joining raises the film's levels against the substrate's, from where a common vacuum level puts them."}, "search": ["the learned potential PET-MAD, with D3's dispersion, relaxed 32 placings, and has a work of separation of 1.35 J/m² for this one", "YF₃ ends, before relaxing and in one cell of its face, in F₂, Y₂F₂ at 1.3 Å, F₂ at 2.6 Å", "HfO₂ ends, before relaxing and in one cell of its face, in HfO₂, HfO₂ at 1.8 Å"], "other_endings": [], "bonding": "shortest distance across 2.04 Å (O–Y, the film's atom first); contacts within 1.17 times their covalent radii and 0.7 Å of both atoms' shortest: O–Y 3.6 per nm² at 2.04–2.58 Å, Hf–F 7.2 per nm² at 2.15–2.28 Å", "structure": {"cell_A": [[0.0, 6.37, 0.0], [-8.679, 0.0, 0.0], [0.0, 0.0, 53.76]], "symbols": "F F Y Y F F F F F F Y Y F F F F F F Y Y F F F F F F Y Y F F F F F F Y Y F F F F F F Y Y F F F F F F Y Y F F F F F F Y Y F F F F F F Y Y F F F F F F Y Y F F F F F F Y Y F F F F F F Y Y F F F F Hf O O Hf O O Hf O O Hf O O Hf O O Hf O O Hf O O Hf O O Hf O O Hf O O Hf O O Hf O O Hf O O Hf O O Hf O O Hf O O Hf O O Hf O O Hf O O Hf O O Hf O O Hf O O Hf O O Hf O O Hf O O Hf O O Hf O O Hf O O Hf O O Hf O O Hf O O Hf O O Hf O O", "substrate_atoms": 96, "positions_from_the_learned_potential_A": [[-1.57, 4.19, 7.14], [-0.6, 1.01, 7.14], [-0.34, 5.56, 8.41], [-1.83, 2.38, 8.41], [-3.89, 3.32, 8.36], [-2.61, 0.13, 8.36], [-0.55, 1.05, 9.72], [-1.62, 4.24, 9.73], [-3.82, 5.33, 10.56], [-2.69, 2.14, 10.56], [-4.07, 0.84, 11.85], [-2.45, 4.02, 11.85], [-0.37, 3.05, 11.86], [-1.8, 6.23, 11.86], [-2.68, 2.13, 13.14], [-3.83, 5.31, 13.14], [-1.66, 4.24, 14.0], [-0.51, 1.06, 14.0], [-0.27, 5.54, 15.28], [-1.9, 2.35, 15.28], [-3.97, 3.32, 15.28], [-2.54, 0.13, 15.28], [-0.51, 1.06, 16.56], [-1.66, 4.24, 16.56], [-3.83, 5.31, 17.42], [-2.68, 2.13, 17.42], [-4.07, 0.83, 18.7], [-2.44, 4.02, 18.7], [-0.37, 3.05, 18.7], [-1.8, 6.24, 18.7], [-2.68, 2.13, 19.97], [-3.83, 5.31, 19.97], [-1.66, 4.24, 20.84], [-0.51, 1.06, 20.84], [-0.26, 5.53, 22.13], [-1.9, 2.36, 22.12], [-3.96, 3.32, 22.12], [-2.52, 0.14, 22.17], [-0.43, 1.1, 23.38], [-1.62, 4.22, 23.41], [-3.86, 5.3, 24.3], [-2.66, 2.17, 24.33], [-4.1, 0.84, 25.4], [-2.4, 4.05, 25.7], [-0.23, 3.02, 25.6], [-1.71, 6.21, 25.37], [-2.72, 1.6, 26.9], [-3.7, 5.65, 26.97], [-5.91, 4.19, 7.14], [-4.94, 1.01, 7.14], [-4.68, 5.56, 8.41], [-6.17, 2.38, 8.41], [-8.23, 3.32, 8.36], [-6.95, 0.13, 8.36], [-4.89, 1.05, 9.72], [-5.96, 4.24, 9.73], [-8.16, 5.33, 10.56], [-7.03, 2.14, 10.56], [-8.41, 0.84, 11.85], [-6.79, 4.02, 11.85], [-4.71, 3.05, 11.86], [-6.14, 6.23, 11.86], [-7.02, 2.13, 13.14], [-8.17, 5.31, 13.14], [-6.0, 4.24, 14.0], [-4.85, 1.06, 14.0], [-4.61, 5.54, 15.28], [-6.24, 2.35, 15.28], [-8.31, 3.32, 15.28], [-6.88, 0.13, 15.28], [-4.85, 1.06, 16.56], [-6.0, 4.24, 16.56], [-8.17, 5.31, 17.42], [-7.02, 2.13, 17.42], [-8.41, 0.83, 18.7], [-6.78, 4.02, 18.7], [-4.71, 3.05, 18.7], [-6.14, 6.24, 18.7], [-7.02, 2.13, 19.97], [-8.17, 5.31, 19.97], [-6.0, 4.24, 20.84], [-4.85, 1.06, 20.84], [-4.6, 5.51, 22.1], [-6.25, 2.35, 22.11], [-8.29, 3.33, 22.12], [-6.86, 0.13, 22.14], [-4.81, 1.07, 23.33], [-5.96, 4.21, 23.44], [-8.09, 5.31, 24.27], [-6.91, 2.12, 24.33], [-8.39, 0.84, 25.49], [-6.75, 4.06, 25.7], [-4.65, 3.12, 25.78], [-6.12, 6.21, 25.6], [-6.81, 2.04, 26.84], [-8.29, 5.44, 26.79], [-3.63, 6.15, 46.27], [-1.46, 6.17, 46.55], [-8.61, 2.05, 46.62], [-0.72, 0.9, 45.03], [-1.52, 2.88, 44.8], [-0.06, 5.06, 44.71], [-0.37, 4.44, 42.74], [-1.03, 0.49, 42.95], [-8.2, 2.6, 42.79], [-0.45, 1.27, 41.09], [-6.95, 1.26, 41.09], [-2.63, 1.28, 41.09], [-0.45, 4.46, 39.32], [-1.16, 0.2, 39.32], [-8.41, 2.34, 39.32], [-0.45, 1.27, 37.55], [-6.95, 1.26, 37.55], [-8.41, 5.53, 37.55], [-0.45, 4.46, 35.78], [-1.16, 0.2, 35.78], [-8.41, 2.34, 35.78], [-0.45, 1.27, 34.02], [-6.95, 1.26, 34.02], [-8.41, 5.53, 34.02], [-0.5, 4.41, 32.25], [-1.23, 6.36, 32.17], [-8.59, 2.19, 32.14], [-0.33, 1.03, 30.38], [-6.73, 1.29, 30.58], [-8.06, 5.54, 30.38], [-0.28, 4.41, 28.72], [-1.26, 0.02, 28.79], [-8.34, 2.4, 29.02], [-6.52, 1.9, 46.27], [-4.35, 1.93, 46.55], [-2.83, 4.17, 46.62], [-3.62, 3.03, 45.03], [-4.41, 5.0, 44.8], [-2.96, 0.82, 44.71], [-3.26, 0.2, 42.74], [-3.92, 2.61, 42.95], [-2.42, 4.72, 42.79], [-3.34, 3.4, 41.09], [-1.16, 3.39, 41.09], [-5.52, 3.4, 41.09], [-3.34, 0.21, 39.32], [-4.06, 2.32, 39.32], [-2.63, 4.46, 39.32], [-3.34, 3.4, 37.55], [-1.16, 3.39, 37.55], [-2.63, 1.28, 37.55], [-3.34, 0.21, 35.78], [-4.06, 2.32, 35.78], [-2.63, 4.46, 35.78], [-3.34, 3.4, 34.02], [-1.16, 3.39, 34.02], [-2.63, 1.28, 34.02], [-3.38, 0.15, 32.26], [-4.2, 2.15, 32.19], [-2.82, 4.36, 32.32], [-3.36, 3.38, 30.56], [-1.35, 3.89, 30.4], [-2.45, 1.47, 30.51], [-3.23, 0.61, 28.74], [-4.08, 2.53, 28.84], [-1.76, 3.93, 27.64], [-0.73, 4.02, 46.27], [-7.24, 4.05, 46.55], [-5.72, 6.3, 46.62], [-6.51, 5.15, 45.03], [-7.3, 0.76, 44.8], [-5.85, 2.94, 44.71], [-6.16, 2.32, 42.74], [-6.81, 4.73, 42.95], [-5.31, 0.47, 42.79], [-6.24, 5.52, 41.09], [-4.06, 5.51, 41.09], [-8.41, 5.53, 41.09], [-6.24, 2.33, 39.32], [-6.95, 4.45, 39.32], [-5.52, 0.22, 39.32], [-6.24, 5.52, 37.55], [-4.06, 5.51, 37.55], [-5.52, 3.4, 37.55], [-6.24, 2.33, 35.78], [-6.95, 4.45, 35.78], [-5.52, 0.22, 35.78], [-6.24, 5.52, 34.02], [-4.06, 5.51, 34.02], [-5.52, 3.4, 34.02], [-6.35, 2.45, 32.3], [-7.18, 4.23, 32.48], [-5.45, 6.13, 32.11], [-6.0, 5.63, 30.11], [-3.77, 5.54, 30.17], [-5.58, 3.61, 30.58], [-6.19, 2.4, 28.93], [-6.7, 4.31, 28.3], [-5.39, 0.45, 28.58]], "relaxed_positions_A": [[-1.57, 4.19, 7.14], [-0.6, 1.01, 7.14], [-0.34, 5.56, 8.41], [-1.83, 2.38, 8.41], [-3.89, 3.32, 8.36], [-2.61, 0.13, 8.36], [-0.55, 1.05, 9.72], [-1.62, 4.24, 9.73], [-3.82, 5.33, 10.56], [-2.69, 2.14, 10.56], [-4.07, 0.84, 11.85], [-2.45, 4.02, 11.85], [-0.37, 3.05, 11.86], [-1.8, 6.23, 11.86], [-2.68, 2.13, 13.14], [-3.83, 5.31, 13.14], [-1.66, 4.24, 14.0], [-0.51, 1.06, 14.0], [-0.27, 5.54, 15.28], [-1.9, 2.35, 15.28], [-3.97, 3.32, 15.28], [-2.54, 0.13, 15.28], [-0.51, 1.06, 16.56], [-1.66, 4.24, 16.56], [-3.83, 5.31, 17.42], [-2.68, 2.13, 17.42], [-4.07, 0.83, 18.7], [-2.44, 4.02, 18.7], [-0.37, 3.05, 18.7], [-1.8, 6.24, 18.7], [-2.68, 2.13, 19.97], [-3.83, 5.31, 19.97], [-1.66, 4.24, 20.84], [-0.51, 1.06, 20.84], [-0.27, 5.53, 22.13], [-1.89, 2.37, 22.12], [-3.96, 3.32, 22.11], [-2.53, 0.14, 22.16], [-0.45, 1.1, 23.37], [-1.62, 4.22, 23.4], [-3.86, 5.3, 24.29], [-2.66, 2.16, 24.31], [-4.1, 0.83, 25.39], [-2.41, 4.04, 25.69], [-0.23, 3.03, 25.57], [-1.72, 6.2, 25.35], [-2.71, 1.61, 26.87], [-3.69, 5.65, 26.95], [-5.91, 4.19, 7.14], [-4.94, 1.01, 7.14], [-4.68, 5.56, 8.41], [-6.17, 2.38, 8.41], [-8.23, 3.32, 8.36], [-6.95, 0.13, 8.36], [-4.89, 1.05, 9.72], [-5.96, 4.24, 9.73], [-8.16, 5.33, 10.56], [-7.03, 2.14, 10.56], [-8.41, 0.84, 11.85], [-6.79, 4.02, 11.85], [-4.71, 3.05, 11.86], [-6.14, 6.23, 11.86], [-7.02, 2.13, 13.14], [-8.17, 5.31, 13.14], [-6.0, 4.24, 14.0], [-4.85, 1.06, 14.0], [-4.61, 5.54, 15.28], [-6.24, 2.35, 15.28], [-8.31, 3.32, 15.28], [-6.88, 0.13, 15.28], [-4.85, 1.06, 16.56], [-6.0, 4.24, 16.56], [-8.17, 5.31, 17.42], [-7.02, 2.13, 17.42], [-8.41, 0.83, 18.7], [-6.78, 4.02, 18.7], [-4.71, 3.05, 18.7], [-6.14, 6.24, 18.7], [-7.02, 2.13, 19.97], [-8.17, 5.31, 19.97], [-6.0, 4.24, 20.84], [-4.85, 1.06, 20.84], [-4.61, 5.52, 22.11], [-6.24, 2.36, 22.11], [-8.29, 3.33, 22.11], [-6.87, 0.13, 22.13], [-4.81, 1.07, 23.32], [-5.96, 4.21, 23.44], [-8.09, 5.32, 24.25], [-6.91, 2.12, 24.31], [-8.39, 0.84, 25.47], [-6.76, 4.06, 25.69], [-4.66, 3.11, 25.76], [-6.11, 6.21, 25.58], [-6.82, 2.04, 26.82], [-8.29, 5.45, 26.77], [-3.62, 6.16, 46.24], [-1.45, 6.18, 46.52], [-8.61, 2.06, 46.58], [-0.72, 0.91, 44.99], [-1.51, 2.89, 44.76], [-0.06, 5.07, 44.67], [-0.37, 4.45, 42.7], [-1.03, 0.5, 42.92], [-8.2, 2.6, 42.75], [-0.45, 1.28, 41.05], [-6.95, 1.27, 41.05], [-2.62, 1.29, 41.05], [-0.45, 4.47, 39.28], [-1.16, 0.21, 39.28], [-8.41, 2.35, 39.28], [-0.45, 1.28, 37.52], [-6.95, 1.27, 37.52], [-8.41, 5.54, 37.52], [-0.45, 4.47, 35.75], [-1.16, 0.21, 35.75], [-8.41, 2.35, 35.75], [-0.45, 1.28, 33.98], [-6.95, 1.27, 33.98], [-8.41, 5.54, 33.98], [-0.5, 4.41, 32.21], [-1.23, 6.36, 32.13], [-8.6, 2.19, 32.1], [-0.33, 1.03, 30.35], [-6.73, 1.28, 30.54], [-8.05, 5.53, 30.35], [-0.27, 4.42, 28.69], [-1.25, 0.03, 28.77], [-8.33, 2.42, 29.01], [-6.52, 1.91, 46.24], [-4.35, 1.93, 46.52], [-2.82, 4.18, 46.58], [-3.61, 3.04, 44.99], [-4.41, 5.01, 44.76], [-2.95, 0.83, 44.67], [-3.26, 0.2, 42.7], [-3.92, 2.62, 42.92], [-2.41, 4.73, 42.75], [-3.34, 3.4, 41.05], [-1.16, 3.39, 41.05], [-5.52, 3.41, 41.05], [-3.34, 0.22, 39.28], [-4.05, 2.33, 39.28], [-2.62, 4.47, 39.28], [-3.34, 3.4, 37.52], [-1.16, 3.39, 37.52], [-2.62, 1.29, 37.52], [-3.34, 0.22, 35.75], [-4.05, 2.33, 35.75], [-2.62, 4.47, 35.75], [-3.34, 3.4, 33.98], [-1.16, 3.39, 33.98], [-2.62, 1.29, 33.98], [-3.37, 0.15, 32.22], [-4.21, 2.15, 32.15], [-2.82, 4.37, 32.28], [-3.36, 3.39, 30.52], [-1.36, 3.91, 30.37], [-2.44, 1.49, 30.47], [-3.22, 0.63, 28.72], [-4.07, 2.55, 28.81], [-1.75, 3.93, 27.61], [-0.73, 4.03, 46.24], [-7.24, 4.06, 46.52], [-5.72, 6.3, 46.58], [-6.51, 5.16, 44.99], [-7.3, 0.76, 44.76], [-5.85, 2.95, 44.67], [-6.15, 2.33, 42.7], [-6.81, 4.74, 42.92], [-5.31, 0.48, 42.75], [-6.23, 5.53, 41.05], [-4.05, 5.52, 41.05], [-8.41, 5.54, 41.05], [-6.23, 2.34, 39.28], [-6.95, 4.46, 39.28], [-5.52, 0.23, 39.28], [-6.23, 5.53, 37.52], [-4.05, 5.52, 37.52], [-5.52, 3.41, 37.52], [-6.23, 2.34, 35.75], [-6.95, 4.46, 35.75], [-5.52, 0.23, 35.75], [-6.23, 5.53, 33.98], [-4.05, 5.52, 33.98], [-5.52, 3.41, 33.98], [-6.34, 2.45, 32.26], [-7.18, 4.23, 32.45], [-5.45, 6.13, 32.07], [-5.99, 5.64, 30.07], [-3.77, 5.55, 30.13], [-5.58, 3.62, 30.55], [-6.19, 2.4, 28.89], [-6.69, 4.31, 28.25], [-5.39, 0.46, 28.53]], "largest_force_eV_per_A": 0.017}, "notes_on_the_results": {"warnings": ["The joined cell has rearranged, moving an atom of O in HfO₂ by 1.5 Å, and another search could end elsewhere.", "The crystals have begun to react or mix, and the values include that. These atoms have lost at least half of their shortest bonds to their own crystal, and are bonded to the other: 1 O of HfO₂ (from Hf to Y)."]}, "run_times": ["structure search with the learned potential PET-MAD and D3 (195 atoms): 417 s on 16 vCPUs (Intel Xeon).", "r²SCAN+rVV10 potentials and edges of a bulk crystal in our DFT code, 2 runs (3 to 16 atoms): 5 to 7 s each on 16 vCPUs (AMD EPYC, Intel Xeon).", "HSE06 band edges of a bulk crystal in our DFT code, 2 runs (3 to 16 atoms): 8 to 9 s each on 16 vCPUs (Intel Xeon).", "r²SCAN+rVV10 relaxation of a slab in our DFT code, 3 runs (96 to 195 atoms): 92 to 952 s each on 16 vCPUs (AMD EPYC).", "r²SCAN+rVV10 single point of a slab in our DFT code, 3 runs (96 to 195 atoms): 51 to 515 s each on 16 vCPUs (AMD EPYC)."]}